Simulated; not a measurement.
{"material": "Pnma LaScO₃(100) on R3m BaTiO₃(11-20)", "family": "junctions of semiconductors and insulators", "design": {"substrate": "BaTiO3 R3m", "film": "LaScO3", "fit": 1}, "method": "One abrupt interface between two stoichiometric slabs in vacuum, at 0 K, with the film strained to the substrate. Indices are on the axes of each space group's standard setting. Each crystal was relaxed beforehand in r²SCAN+rVV10 in VASP. The learned potential PET-MAD ranked its faces and endings, and with D3 chose the arrangement, and but for magnetic metals and some other magnets set the film's thinning and inner displacements and each slab's far face, which DFT holds as they are. r²SCAN+rVV10 in our DFT code (PAW, 480 eV, dipole correction) relaxed up to 6 Å on each side of the interface, and the same atoms of each slab alone, for up to three pairs of endings. The values are those of the pair with the highest work of separation less the cost of its two cuts, which is the potential's less what the bare slabs gain in DFT. Band edges are those of the unstrained bulk crystals in HSE06, plus any spin–orbit shift from r²SCAN in VASP, lined up by the atoms' potentials in each slab's middle, and followed to the interface along any field there.", "check_against_measurements": {"summary": "The valence offsets were compared with published measurements on 103 pairs, whatever face was measured, and the conduction offsets on 40, many of them derived from measured gaps. They were 0.91 and 0.93 eV off (root mean square). Half of the valence offsets were within 0.38 eV, but 19 missed by over 1 eV, and the worst by 3.9 eV. Sorted afterwards, those with a face that is said to be made neutral by a partly filled plane, or with a warning of a field, did no better than predicting no change, and those with a gap of over 6 eV were about 1.2 eV off. The work and the dipole are unchecked. About a fifth of the library was added after this comparison: most of its magnets, ordered alloys and semimetals, every crystal of over 24 atoms, and those with Pr, Nd or a noble gas.", "properties": {"valence offset": {"bar": "missed, with a mean error in a change of 0.92 eV, against a bar of 0.35 and 1.76 for predicting no change", "least_change_taken_as_resolved": "0.95 eV"}, "conduction offset": {"bar": "missed, with a mean error in a change of 0.70 eV, against a bar of 0.35 and 1.42 for predicting no change", "least_change_taken_as_resolved": "0.95 eV"}}}, "warnings": ["Nothing tests how far the two crystals would react in time, or whether this interface could be grown. Other faces, endings or oxygen contents can give very different values."], "caution": "Some of these results are doubtful; see the notes after them.", "substrate": {"formula": "BaTiO3", "space_group": "R3m", "lattice_lengths_A": [5.654, 5.654, 6.944], "face": "(11-20)", "cells_in_the_ending": 1, "outer_planes_before_relaxing": "O, BaTiO at 1.4 Å, O₂ at 2.8 Å (the cut goes through a plane of O₂, and leaves it partly filled, with O)", "on_the_relaxed_bare_face": "each element's outermost atom lies at a depth of 0.0 Å for O, 1.0 Å for Ba and 1.2 Å for Ti", "hse06_gap_eV": 3.67, "r2scan_rvv10_gap_without_spin_orbit_coupling_eV": 2.6, "spin_orbit_coupling_included": true, "bare_ionisation_energy_eV": 7.02, "bare_electron_affinity_eV": 3.35}, "film": {"formula": "LaScO3", "space_group": "Pnma", "lattice_lengths_A": [5.786, 8.083, 5.672], "face": "(100)", "cells_in_the_ending": 1, "outer_planes_before_relaxing": "O₂, LaSc₂O at 1.1 Å, LaO at 1.4 Å, O₂ at 2.4 Å", "on_the_relaxed_bare_face": "each element's outermost atom lies at a depth of 0.0 Å for O, 0.7 Å for La and 0.9 Å for Sc", "note": "The lattice lengths are the unstrained crystal's, and the bare levels the strained film's.", "hse06_gap_eV": 5.84, "r2scan_rvv10_gap_without_spin_orbit_coupling_eV": 4.51, "spin_orbit_coupling_included": true, "bare_ionisation_energy_eV": 6.99, "bare_electron_affinity_eV": 1.15}, "fit": "1 cell of LaScO₃(100) on 2 of BaTiO₃(11-20), with [001] along [1-102], in 45.3 Å² and 140 atoms; the film is strained by −0.1% and −1.0% in the plane and +0.5% along its normal", "values": {"valence_offset_eV": -0.04, "conduction_offset_eV": 2.13, "work_of_separation_J_per_m2": 2.77, "shortest_distance_across_A": 2.0, "interface_dipole_eV": -0.06, "alignment": "between types I and II, as the two valence edges are nearly level"}, "standard_errors": {}, "definitions": {"valence_offset_eV": "The film's valence edge less the substrate's.", "conduction_offset_eV": "The film's conduction edge less the substrate's.", "work_of_separation_J_per_m2": "The energy to part the interface into two relaxed slabs, with the film still strained.", "shortest_distance_across_A": "The shortest distance between an atom of the substrate and one of the film.", "interface_dipole_eV": "How far joining raises the film's levels against the substrate's, from where a common vacuum level puts them."}, "search": ["the learned potential PET-MAD, with D3's dispersion, relaxed 32 placings, and has a work of separation of 2.89 J/m² for this one", "BaTiO₃ ends, before relaxing and in one cell of its face, in O, BaTiO at 1.4 Å, O₂ at 2.8 Å (the cut goes through a plane of O₂, and leaves it partly filled, with O)", "LaScO₃ ends, before relaxing and in one cell of its face, in O₂, LaSc₂O at 1.1 Å, LaO at 1.4 Å, O₂ at 2.4 Å"], "other_endings": [], "bonding": "shortest distance across 2.00 Å (O–Ti, the film's atom first); contacts within 1.17 times their covalent radii and 0.7 Å of both atoms' shortest: O–Ti 4.4 per nm² at 2.00–2.01 Å, Sc–O 4.4 per nm² at 2.10–2.11 Å, La–O 8.8 per nm² at 2.61–2.91 Å, O–Ba 4.4 per nm² at 2.89–3.05 Å", "structure": {"cell_A": [[0.015, 5.664, 0.0], [-8.003, 0.0, 0.0], [0.0, 0.0, 53.76]], "symbols": "O Ba Ti O O O Ba Ti O O O Ba Ti O O O Ba Ti O O O Ba Ti O O O Ba Ti O O O Ba Ti O O O Ba Ti O O O Ba Ti O O O Ba Ti O O O Ba Ti O O O Ba Ti O O O Ba Ti O O O Ba Ti O O O O La O Sc Sc O La O O O O La O Sc Sc O La O O O O La O Sc Sc O La O O O O La O Sc Sc O La O O O O La O Sc Sc O La O O O O La O Sc Sc O La O O O O La O Sc Sc O La O O", "substrate_atoms": 70, "positions_from_the_learned_potential_A": [[-2.03, 4.23, 7.28], [-0.0, 5.64, 8.31], [-2.0, 3.03, 8.53], [-0.04, 2.67, 8.45], [-2.03, 4.16, 9.94], [-2.04, 1.24, 9.79], [0.0, 2.82, 11.31], [-1.94, 0.08, 11.25], [-0.06, 5.61, 11.25], [-2.04, 1.34, 12.67], [-2.03, 4.17, 12.71], [0.01, 5.66, 14.1], [-1.95, 2.89, 14.1], [-0.06, 2.77, 14.1], [-2.03, 4.17, 15.5], [-2.04, 1.34, 15.53], [0.0, 2.83, 16.93], [-1.96, 0.05, 16.93], [-0.05, 5.6, 16.93], [-2.04, 1.34, 18.33], [-2.03, 4.17, 18.36], [0.01, 5.66, 19.76], [-1.95, 2.89, 19.76], [-0.06, 2.77, 19.76], [-2.04, 4.17, 21.16], [-2.04, 1.33, 21.21], [-7.99, 2.82, 22.58], [-1.94, 0.03, 22.58], [-0.06, 5.58, 22.59], [-2.0, 1.32, 24.02], [-2.06, 4.16, 23.99], [0.01, 5.65, 25.41], [-1.94, 2.85, 25.41], [-0.05, 2.9, 25.45], [-2.23, 4.16, 26.73], [-6.03, 4.23, 7.28], [-4.01, 5.64, 8.31], [-6.0, 3.03, 8.53], [-4.04, 2.67, 8.45], [-6.03, 4.16, 9.94], [-6.05, 1.24, 9.79], [-4.0, 2.82, 11.31], [-5.95, 0.08, 11.25], [-4.06, 5.61, 11.25], [-6.04, 1.34, 12.67], [-6.03, 4.17, 12.71], [-3.99, 5.66, 14.1], [-5.96, 2.89, 14.1], [-4.06, 2.77, 14.1], [-6.03, 4.17, 15.5], [-6.04, 1.34, 15.53], [-4.0, 2.83, 16.93], [-5.96, 0.05, 16.93], [-4.05, 5.6, 16.93], [-6.04, 1.34, 18.33], [-6.03, 4.17, 18.36], [-3.99, 5.66, 19.76], [-5.96, 2.89, 19.76], [-4.06, 2.77, 19.76], [-6.03, 4.16, 21.15], [-6.05, 1.33, 21.21], [-3.99, 2.81, 22.58], [-5.96, 0.03, 22.58], [-4.07, 5.62, 22.59], [-6.08, 1.31, 24.01], [-6.01, 4.15, 23.99], [-3.99, 5.63, 25.35], [-5.99, 2.85, 25.41], [-4.07, 2.64, 25.46], [-5.84, 4.18, 26.72], [-2.14, 3.62, 46.48], [-5.91, 3.62, 46.48], [-0.02, 2.85, 45.77], [-4.03, 0.42, 45.87], [-5.92, 5.41, 45.54], [-2.11, 5.41, 45.54], [-0.02, 5.18, 45.47], [-4.02, 2.71, 45.43], [-1.63, 1.54, 44.43], [-6.42, 1.54, 44.43], [-2.42, 4.46, 43.83], [-5.62, 4.46, 43.82], [-0.03, 0.01, 42.99], [-4.03, 2.18, 42.91], [-6.02, 2.72, 42.72], [-2.03, 2.72, 42.72], [-0.02, 3.29, 42.58], [-4.02, 5.52, 42.4], [-1.61, 1.06, 41.52], [-6.45, 1.06, 41.52], [-2.43, 3.89, 40.98], [-5.6, 3.89, 40.98], [-0.02, 2.68, 40.06], [-4.03, 0.47, 39.99], [-6.02, 5.58, 39.8], [-2.02, 5.58, 39.8], [-0.02, 5.01, 39.61], [-4.02, 2.8, 39.53], [-1.61, 1.59, 38.61], [-6.45, 1.59, 38.61], [-2.44, 4.42, 38.08], [-5.6, 4.43, 38.08], [-0.02, 5.64, 37.15], [-4.03, 2.18, 37.08], [-6.02, 2.74, 36.89], [-2.02, 2.74, 36.89], [-0.02, 3.3, 36.7], [-4.02, 5.51, 36.63], [-1.61, 1.06, 35.71], [-6.45, 1.06, 35.71], [-2.43, 3.89, 35.16], [-5.6, 3.89, 35.16], [-0.02, 2.68, 34.25], [-4.03, 0.47, 34.18], [-6.02, 5.58, 33.98], [-2.02, 5.58, 33.98], [-0.02, 5.01, 33.79], [-4.02, 2.8, 33.72], [-1.61, 1.59, 32.8], [-6.45, 1.59, 32.8], [-2.45, 4.42, 32.31], [-5.6, 4.42, 32.31], [-0.02, 5.65, 31.29], [-4.03, 2.19, 31.29], [-6.04, 2.77, 31.1], [-2.01, 2.77, 31.1], [-0.02, 3.33, 30.86], [-4.02, 5.51, 30.87], [-1.62, 1.13, 29.88], [-6.44, 1.13, 29.89], [-2.48, 3.96, 29.48], [-5.56, 3.95, 29.47], [-0.02, 2.74, 28.32], [-4.03, 0.41, 28.38], [-6.04, 5.58, 28.27], [-1.99, 5.58, 28.27], [-0.02, 5.06, 28.25], [-4.01, 2.77, 28.04], [-1.85, 1.54, 26.94], [-6.23, 1.55, 26.94]], "relaxed_positions_A": [[-2.03, 4.23, 7.28], [-0.0, 5.64, 8.31], [-2.0, 3.03, 8.53], [-0.04, 2.67, 8.45], [-2.03, 4.16, 9.94], [-2.04, 1.24, 9.79], [0.0, 2.82, 11.31], [-1.94, 0.08, 11.25], [-0.06, 5.61, 11.25], [-2.04, 1.34, 12.67], [-2.03, 4.17, 12.71], [0.01, 5.66, 14.1], [-1.95, 2.89, 14.1], [-0.06, 2.77, 14.1], [-2.03, 4.17, 15.5], [-2.04, 1.34, 15.53], [0.0, 2.83, 16.93], [-1.96, 0.05, 16.93], [-0.05, 5.6, 16.93], [-2.04, 1.34, 18.33], [-2.03, 4.17, 18.36], [0.01, 5.66, 19.76], [-1.95, 2.89, 19.76], [-0.06, 2.77, 19.76], [-2.04, 4.17, 21.14], [-2.04, 1.33, 21.2], [-8.0, 2.82, 22.57], [-1.94, 0.03, 22.59], [-0.06, 5.59, 22.58], [-2.0, 1.33, 24.0], [-2.06, 4.18, 23.98], [0.01, 5.65, 25.41], [-1.93, 2.85, 25.41], [-0.05, 2.91, 25.44], [-2.23, 4.17, 26.72], [-6.03, 4.23, 7.28], [-4.01, 5.64, 8.31], [-6.0, 3.03, 8.53], [-4.04, 2.67, 8.45], [-6.03, 4.16, 9.94], [-6.05, 1.24, 9.79], [-4.0, 2.82, 11.31], [-5.95, 0.08, 11.25], [-4.06, 5.61, 11.25], [-6.04, 1.34, 12.67], [-6.03, 4.17, 12.71], [-3.99, 5.66, 14.1], [-5.96, 2.89, 14.1], [-4.06, 2.77, 14.1], [-6.03, 4.17, 15.5], [-6.04, 1.34, 15.53], [-4.0, 2.83, 16.93], [-5.96, 0.05, 16.93], [-4.05, 5.6, 16.93], [-6.04, 1.34, 18.33], [-6.03, 4.17, 18.36], [-3.99, 5.66, 19.76], [-5.96, 2.89, 19.76], [-4.06, 2.77, 19.76], [-6.03, 4.17, 21.14], [-6.05, 1.33, 21.19], [-3.99, 2.82, 22.58], [-5.96, 0.03, 22.58], [-4.07, 5.62, 22.59], [-6.08, 1.31, 24.0], [-6.01, 4.16, 23.98], [-3.99, 5.64, 25.35], [-5.98, 2.86, 25.41], [-4.07, 2.65, 25.45], [-5.84, 4.19, 26.71], [-2.13, 3.64, 46.5], [-5.9, 3.63, 46.49], [-0.02, 2.86, 45.79], [-4.03, 0.44, 45.89], [-5.92, 5.42, 45.56], [-2.11, 5.42, 45.56], [-0.02, 5.19, 45.49], [-4.02, 2.72, 45.45], [-1.63, 1.56, 44.45], [-6.42, 1.56, 44.44], [-2.42, 4.47, 43.84], [-5.62, 4.47, 43.84], [-0.03, 0.02, 43.01], [-4.03, 2.19, 42.93], [-6.02, 2.73, 42.74], [-2.03, 2.73, 42.74], [-0.02, 3.3, 42.59], [-4.02, 5.54, 42.42], [-1.61, 1.07, 41.54], [-6.45, 1.08, 41.54], [-2.43, 3.91, 41.0], [-5.6, 3.91, 41.0], [-0.02, 2.7, 40.08], [-4.03, 0.49, 40.01], [-6.02, 5.59, 39.81], [-2.02, 5.59, 39.82], [-0.02, 5.03, 39.62], [-4.02, 2.82, 39.55], [-1.61, 1.61, 38.63], [-6.45, 1.61, 38.63], [-2.44, 4.44, 38.09], [-5.6, 4.44, 38.09], [-0.01, 5.65, 37.17], [-4.03, 2.19, 37.1], [-6.02, 2.76, 36.91], [-2.02, 2.76, 36.91], [-0.02, 3.32, 36.71], [-4.02, 5.53, 36.65], [-1.61, 1.07, 35.73], [-6.45, 1.08, 35.72], [-2.43, 3.91, 35.18], [-5.6, 3.91, 35.18], [-0.02, 2.7, 34.26], [-4.03, 0.49, 34.19], [-6.02, 5.59, 34.0], [-2.02, 5.59, 34.0], [-0.02, 5.03, 33.81], [-4.02, 2.82, 33.73], [-1.61, 1.61, 32.81], [-6.45, 1.61, 32.81], [-2.43, 4.44, 32.3], [-5.61, 4.44, 32.3], [-0.02, 5.66, 31.32], [-4.02, 2.21, 31.27], [-6.04, 2.78, 31.11], [-2.01, 2.78, 31.11], [-0.02, 3.34, 30.86], [-4.02, 5.53, 30.88], [-1.62, 1.15, 29.88], [-6.44, 1.15, 29.89], [-2.47, 3.96, 29.47], [-5.58, 3.96, 29.46], [-0.01, 2.76, 28.34], [-4.03, 0.41, 28.37], [-6.04, 5.59, 28.27], [-1.99, 5.59, 28.26], [-0.02, 5.08, 28.24], [-4.01, 2.78, 28.05], [-1.85, 1.54, 26.93], [-6.23, 1.56, 26.93]], "largest_force_eV_per_A": 0.034}, "notes_on_the_results": {"warnings": ["BaTiO₃'s bare levels, and so the dipole, are those of its partly filled plane, and may be far from a real surface's. So may the line-up, where the crystals hardly bond."]}, "run_times": ["structure search with the learned potential PET-MAD and D3 (140 atoms): 227 s on 16 vCPUs (Intel Xeon).", "r²SCAN+rVV10 potentials and edges of a bulk crystal in our DFT code, 2 runs (5 to 20 atoms): 8 to 11 s each on 16 vCPUs (AMD EPYC, Intel Xeon).", "HSE06 band edges of a bulk crystal in our DFT code (5 atoms): 6 s on 16 vCPUs (AMD EPYC).", "HSE06 band edges of a bulk crystal in our DFT code (20 atoms): 10 s on 60 vCPUs (AMD EPYC).", "r²SCAN+rVV10 relaxation of a slab in our DFT code, 3 runs (70 to 140 atoms): 47 to 412 s each on 16 vCPUs (AMD EPYC).", "r²SCAN+rVV10 single point of a slab in our DFT code, 3 runs (70 to 140 atoms): 43 to 194 s each on 16 vCPUs (AMD EPYC)."]}